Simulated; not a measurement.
{"material": "amorphous Ge₃₂Ga₁₀Se₃₇.₇Te₂₀.₃", "family": "chalcogenide glasses", "design": {"Ge": 32, "As": 0, "Sb": 0, "Si": 0, "Ga": 10, "chalcogens": {"Se": 65, "Te": 35}}, "nominal_atomic_percent": {"Ge": 32, "Ga": 10, "Se": 37.7, "Te": 20.3}, "method": "One small cell of this glass, which a learned potential quenched from the melt. r²SCAN-D3 in the DFT code relaxed the atoms without spin, in a cell whose volume the potential had set, and HSE06 was run on the result. A gap lies between a cell's highest filled and lowest empty levels at Γ. The gap without tail states leaves about four orbitals per hundred atoms out of each band. The formation energy is from the elements' crystals, with no correction. The quench is many orders of magnitude faster than any real melt's, and the glass has no hydrogen or pores, so a deposited film may be denser or lighter. This composition may crystallise or unmix when it is really melted. In tests r²SCAN-D3 lowered the potential's resting cells by 20 to 75 meV/atom, so the potential's structures are approximate.", "check_against_measurements": "None of these values has been checked against measurements.", "atoms_in_the_cell": {"Ga": 8, "Ge": 25, "Se": 30, "Te": 16}, "shows_crystalline_order": false, "formation_energy_ev_per_atom": -0.174, "r2scan_gap_ev": 0.547, "r2scan_gap_without_tail_states_ev": 1.038, "hse06_gap_ev": 0.885, "hse06_gap_without_tail_states_ev": 1.431, "relaxation": {"converged": true, "steps": 14, "energy_change_ev": -2.017, "largest_force_left_ev_per_angstrom": 0.043}, "structure_from_the_learned_potential": {"cubic_cell_side_angstrom": 13.25, "positions_angstrom": {"Ga": [[9.273, 7.584, 8.562], [4.026, 5.051, 12.815], [10.607, 0.041, 12.327], [6.561, 11.859, 3.167], [5.847, 8.393, 7.411], [7.983, 3.117, 7.708], [3.675, 10.454, 2.645], [2.067, 3.692, 4.949]], "Ge": [[3.762, 0.923, 3.286], [10.129, 2.887, 10.546], [5.557, 12.423, 0.251], [11.595, 10.468, 9.713], [5.667, 2.623, 4.465], [10.757, 3.574, 0.535], [3.0, 1.878, 12.551], [11.6, 10.179, 7.231], [7.552, 5.739, 5.234], [3.786, 6.631, 5.235], [3.345, 0.045, 0.956], [3.814, 7.8, 10.563], [2.785, 10.745, 9.191], [0.33, 11.203, 4.975], [0.774, 0.434, 9.55], [1.582, 8.01, 11.705], [12.394, 1.868, 1.597], [2.747, 7.028, 1.965], [9.955, 5.384, 6.079], [1.317, 3.7, 7.983], [10.332, 11.843, 2.505], [1.656, 4.645, 10.322], [5.224, 10.969, 9.865], [10.333, 8.515, 3.518], [9.744, 5.307, 2.04]], "Se": [[11.36, 4.653, 11.773], [0.776, 7.451, 0.688], [3.217, 2.773, 6.89], [4.67, 7.079, 0.637], [9.948, 3.056, 6.337], [0.37, 6.684, 10.142], [7.329, 0.929, 5.087], [0.12, 9.025, 6.22], [2.636, 8.557, 3.788], [5.67, 9.096, 11.278], [7.043, 6.765, 8.65], [12.124, 10.247, 2.812], [6.873, 0.492, 1.756], [10.735, 0.84, 3.094], [9.14, 1.991, 12.815], [12.8, 2.161, 8.229], [6.445, 10.663, 7.836], [6.104, 4.27, 6.503], [4.397, 12.017, 4.426], [8.047, 3.944, 9.926], [11.686, 12.279, 6.149], [11.035, 6.069, 8.071], [3.389, 4.936, 3.269], [1.98, 11.412, 1.275], [8.639, 11.038, 3.991], [6.122, 7.782, 4.984], [12.873, 0.348, 13.047], [2.949, 1.565, 10.194], [0.658, 5.177, 6.212], [5.785, 10.2, 1.419]], "Te": [[7.384, 4.438, 2.939], [0.759, 10.486, 11.025], [3.214, 8.378, 8.004], [2.13, 12.5, 7.442], [4.314, 5.241, 10.158], [6.985, 0.715, 7.609], [9.322, 7.676, 1.123], [1.548, 4.024, 13.124], [9.527, 11.212, 0.147], [1.198, 1.467, 3.867], [9.893, 8.821, 10.753], [5.367, 2.914, 13.196], [9.345, 9.14, 6.467], [10.511, 12.847, 9.752], [11.518, 5.926, 3.956], [6.372, 12.958, 11.064]]}}, "structure_relaxed_by_dft": {"cubic_cell_side_angstrom": 13.25, "positions_angstrom": {"Ga": [[9.537, 7.564, 8.854], [4.011, 4.829, 12.724], [10.611, 0.013, 12.418], [6.585, 11.563, 3.185], [6.172, 8.553, 7.528], [7.738, 3.154, 8.029], [3.665, 10.381, 2.461], [1.742, 3.819, 4.709]], "Ge": [[4.171, 0.838, 3.062], [10.049, 2.979, 10.609], [5.492, 12.455, 0.244], [11.647, 10.52, 9.649], [5.596, 3.001, 4.741], [10.695, 3.639, 0.622], [2.991, 1.649, 12.382], [11.77, 10.257, 7.19], [7.582, 5.838, 5.442], [3.908, 6.677, 5.147], [3.156, 13.166, 0.893], [3.863, 7.85, 10.559], [3.071, 10.941, 9.015], [0.345, 11.305, 4.845], [0.881, 0.235, 9.32], [1.526, 8.115, 11.444], [12.109, 1.862, 1.771], [2.661, 6.918, 1.779], [9.944, 5.147, 6.258], [1.366, 3.538, 7.8], [10.183, 11.86, 2.558], [1.86, 4.722, 9.988], [5.457, 11.056, 9.811], [10.219, 8.594, 3.651], [9.726, 5.375, 2.176]], "Se": [[11.223, 4.81, 11.907], [0.752, 7.411, 0.416], [3.055, 2.586, 6.363], [4.596, 6.94, 0.46], [9.471, 2.873, 6.374], [0.46, 6.678, 9.891], [6.641, 0.92, 5.453], [0.288, 9.138, 6.166], [2.67, 8.453, 3.613], [5.644, 9.198, 11.294], [7.227, 6.867, 8.785], [11.998, 10.337, 2.896], [6.659, 0.446, 2.049], [10.351, 0.908, 3.124], [9.186, 2.004, 12.915], [12.865, 2.096, 8.342], [6.774, 10.822, 7.858], [5.995, 4.535, 6.703], [4.404, 11.743, 4.299], [7.842, 3.959, 10.233], [11.745, 12.347, 6.173], [10.89, 5.638, 8.336], [3.336, 4.966, 3.153], [1.96, 11.128, 1.008], [8.643, 11.044, 4.215], [6.26, 7.894, 5.065], [12.806, 0.421, 0.028], [3.12, 1.121, 10.095], [0.708, 5.287, 6.316], [5.838, 10.187, 1.287]], "Te": [[7.337, 4.679, 3.067], [0.905, 10.747, 10.788], [3.413, 8.478, 8.012], [2.353, 12.583, 7.236], [4.466, 5.316, 10.11], [6.294, 1.031, 7.976], [9.675, 7.705, 1.097], [1.475, 3.859, 12.572], [9.333, 11.275, 0.225], [0.903, 1.724, 3.417], [10.539, 8.648, 10.991], [5.267, 2.7, 13.245], [9.54, 9.052, 6.778], [10.701, 12.954, 9.812], [11.429, 5.703, 4.161], [6.717, 12.879, 11.153]]}}, "run_times": ["a learned potential's quench at 0.5 K/ps in LAMMPS, 4 melts to a run, 4 runs (399 to 400 atoms): 7,864 to 8,768 s each on 4 vCPUs (AMD EPYC).", "a learned potential's quench of 6 small cells in LAMMPS (79 atoms): 246 s on 4 vCPUs (AMD EPYC).", "r²SCAN-D3 relaxation, 6 runs (79 to 82 atoms): 120 to 366 s each on 16 vCPUs (AMD EPYC, Intel Xeon).", "r²SCAN-D3 single point, 6 runs (79 to 82 atoms): 9 to 21 s each on 16 vCPUs (AMD EPYC, Intel Xeon).", "HSE06 single point, 6 runs (79 to 82 atoms): 29 to 47 s each on 16 vCPUs (AMD EPYC, Intel Xeon)."]}